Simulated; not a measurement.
{"formula": "Ba4RuRe2O12", "space_group": "R-3m", "property": "effective masses", "method": {"name": "r²SCAN without spin–orbit coupling or phonons, as the bare bands' conductivity masses, averaged over each edge's carriers at 300 K", "program": "The DFT code and BoltzTraP2 26.3.1", "known_error": "We have no test on the edges of a gap that may lie between d levels, whose masses depend strongly on the functional."}, "notes": ["A carrier's mass is the harmonic mean over directions.", "The distance to the next band is the least at one k-point, among the states within 0.1 eV of the edge.", "Spin–orbit coupling on its heavy atoms can change the masses markedly.", "Values are capped at 50 mₑ. A heavier mass is only rough, and the interpolation's noise can make it far too light.", "Coordinates of k are in the reciprocal axes of the conventional cell."], "caution": "Some of these results are doubtful; see the notes after them.", "structure": {"cell": {"a": 5.688, "c": 27.781}, "sites": [["Ba", "6c", 0, 0, 0.1322], ["Ba", "6c", 0, 0, 0.2906], ["Ru", "3a", 0, 0, 0], ["Re", "6c", 0, 0, 0.4175], ["O", "18h", 0.1563, 0.8437, 0.4533], ["O", "18h", 0.1606, 0.8394, 0.6242]], "relaxed_in": "r²SCAN", "starting_structure": "a guess, made by putting other elements into another crystal's structure, and relaxing or resizing it with learned potentials"}, "values": {"electron_mass_mₑ": 1.9, "electron_masses_by_direction_mₑ": {"in the ab plane": 1.8, "along c": 2.4}, "electron_density_of_states_mass_mₑ": 3.7, "effective_density_of_conduction_states_at_300_K_per_cm3": 1.8e+20, "conduction_bottom_at": "zone-boundary point k = (0, 0.5, 1)", "distance_to_the_next_conduction_band_eV": 0.16, "hole_mass_mₑ": 1.9, "hole_masses_by_direction_mₑ": {"in the ab plane": 1.3, "along c": "over 50"}, "hole_density_of_states_mass_mₑ": 13, "effective_density_of_valence_states_at_300_K_per_cm3": 1.1e+21, "valence_top_at": "zone-boundary point k = (0, 0.5, 1)", "distance_to_the_next_valence_band_eV": 0.0}, "ground_state": {"method": "r²SCAN", "program": "dft", "energy_above_hull_meV_per_atom": 0, "magnetic_order": "none"}, "notes_on_the_results": {"notes": ["Holes, whose edge lies at the zone-boundary point k = (0, 0.5, 1): 1.26 mₑ in the ab plane and over 130 along c, with a harmonic mean of 1.87. Their density-of-states mass, with all bands and valleys, is 12.7 mₑ. At the edge's own wavevector, the next band lies 0.03 eV lower. Among the states within 0.1 eV of the edge, that vertical distance falls to zero.", "The gap of these bands, 0.54 eV, is well under HSE06's with spin–orbit coupling, 1.00, but HSE06 can overstate the gaps of such compounds, so either may be the nearer.", "The remaining notes are on the crystal's structure and ground state.", "At its size, the gap in r²SCAN is typically 20 to 40% too narrow, by our tests, and can be under half the real one."]}, "run_times": {"this_property": ["r²SCAN single point with band energies, 6 runs (19 atoms, 108 k-points): from 9 s (bands at 32 k-points) to 37 s (bands at 320 k-points) on 16 vCPUs (Intel Xeon), summing to 2.3 min.", "r²SCAN single point with band energies (19 atoms, 108 k-points, bands at 1 k-point): 14 s on 4 vCPUs (Intel Xeon).", "BoltzTraP2, band interpolation and Boltzmann transport (19 atoms, 7 bands, 724 irreducible k-points): 22 s on 4 vCPUs (Intel Xeon).", "Together these used 39 vCPU-minutes."]}}